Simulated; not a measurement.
{"formula": "Fr2CaH4", "space_group": "I4/mmm", "property": "band gap", "method": {"name": "HSE06, without phonons or spin–orbit coupling, but for the values that name the coupling", "program": "dft", "known_error": "In our tests on 150 semiconductors to which it gave 1 to 4 eV, HSE06 missed the measured gap by 0.3 eV on average, and was up to about 1 eV too narrow in ionic ones."}, "notes": ["HSE06's band edges were sought on its k-mesh, at points where the ground state's bands lie at or near their edges, and where its own levels pointed to a narrower gap. So a place that symmetry doesn't fix is usually taken from those bands, and is only rough.", "The change that spin–orbit coupling makes to the gap is from HSE06 made self-consistent with it.", "Coordinates of k are in the reciprocal axes of the conventional cell.", "The remaining notes are on the crystal's structure and ground state.", "Nearly all the compounds of Fr from which the hull is built are copies of like elements' compounds, so a missing competing phase is likelier than usual."], "structure": {"cell": {"a": 4.63, "c": 15.835}, "sites": [["Fr", "4e", 0, 0, 0.3508], ["Ca", "2a", 0, 0, 0], ["H", "4c", 0, 0.5, 0], ["H", "4e", 0, 0, 0.1448]], "relaxed_in": "r²SCAN", "starting_structure": "a guess, made by putting other elements into another crystal's structure, with its cell estimated from like compounds, by learned potentials and a fit to DFT's volumes"}, "values": {"band_gap_eV": 3.69, "gap_type": "indirect", "valence_top_at": "zone-boundary point k = (0.5, 0, 0.5)", "conduction_bottom_at": "near k = (0.5, 0, 0)", "least_direct_gap_eV": 3.72, "least_direct_gap_at": "zone-boundary point k = (0.5, 0, 0.5)", "band_gap_with_spin_orbit_eV": 3.65, "gap_type_with_spin_orbit": "indirect, but nearly direct", "least_direct_gap_with_spin_orbit_eV": 3.68}, "ground_state": {"method": "r²SCAN", "program": "dft", "energy_above_hull_meV_per_atom": 0, "band_gap_eV": 3.13, "band_gap_with_spin_orbit_eV": 3.11, "magnetic_order": "none"}, "notes_on_the_results": {"notes": ["At their nearest, the two edges' k-points lie 0.20 Å⁻¹ apart."]}, "run_times": {"this_property": ["HSE06 single point with band energies, 2 runs (7 atoms, 32 k-points): 4 s (bands at 2 k-points) and 21 s (bands at 1 k-point) on 16 vCPUs.", "HSE06+SOC single point with band energies (7 atoms, 32 k-points, bands at 1 k-point): 2.4 min on 32 vCPUs (Intel Xeon).", "Together these used 85 vCPU-minutes."]}}